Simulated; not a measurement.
{"property": "structure and energy of a dislocation's core", "host": "SiC", "host_structure": "zinc-blende", "dislocation": "Frank partial of vacancy type", "burgers_vector": "1/3⟨111⟩, 2.52 Å long", "line": "⟨110⟩", "fault_plane": "{111}", "form": "Si core: a bonding that a classical potential proposed, split or spread over 6 Å; C core: a bonding that a classical potential proposed, split or spread over 5 Å", "series": "The Frank partial of vacancy type by host and by form, and the dislocations of 3C-SiC.", "cell": "A periodic cell of 308 atoms, 6.2 Å long along the line, has two straight dislocations of opposite sign, joined by a ribbon of intrinsic stacking fault. Each lies 13 Å from the nearest other, and the cell was strained to cancel its mean stress, except along the line. The two cores are chemically unlike.", "method": "Plane-wave PAW DFT, at 0 K, with no vibrations or spin–orbit coupling. Every run has a cutoff of 330 eV (the middle of its fade, and below the program's default for many elements) and Gaussian smearing of 0.01 eV. r²SCAN relaxed the structures, at its own lattice. The values in HSE06 and a dielectric-dependent r²SCAN hybrid (15.3% exact exchange, which is 1/ε∞ in r²SCAN) are single points on those. Each supercell's energy follows the DFT code's search for lower electronic states, magnetic ones included. Forces are under 0.005 eV/Å on a 1×1×2 k-mesh that is shifted by a quarter step. The final energies and bands are on Γ-centred meshes, of 1×1×6 in r²SCAN, and 1×1×4 in HSE06 and the dielectric-dependent r²SCAN hybrid.", "search": "Classical potentials, fitted to other crystals of this sort or to this one, relaxed 7346 starts from elasticity, some after heating. DFT relaxed 3 of their low or well-known forms. The learned potential PET-MAD then relaxed 320 random leaps from the lowest, and DFT relaxed 2 of its other forms. Only neutral, stoichiometric cells of this period were tried.", "definition": "Energies are for each Å of one dislocation, as the mean of the two. The excess is over the same atoms in the perfect crystal, and depends on this cell. The core's energy is that less the array's anisotropic elastic energy and the fault's, such that a lone dipole of width d along x has 2 E_core + 2 K ln(d/b) + γd. So it depends on the choice of b as the core's radius. The excess volume is the cell's over the crystal's for the same atoms, at the crystal's length along the line. Forms are compared by the core's energy, with r²SCAN's elastic and fault energies in every method.", "known_errors": "This kind of calculation missed its check against measurements. Only 4 of 11 HSE06 level depths were within a factor of 1.5 (median error 61%), and those of partials in CdTe, ZnSe and GaN, which charge each other in these cells, were 680–850% too deep. r²SCAN matched 9 of 11 imaged forms, no better than guessing, missing AlN's edge and GaN's mixed core. Two spacings in CdTe were 1% and 11% too wide. Energies and bond lengths are unchecked. For the lowest forms of 12 partials and Lomer dislocations, a cell with 1.8 times the atoms changed the core's energy by 0.005 eV/Å (2%) on average, and the array's HSE06 gap by 0.05 eV (5%). Split and metallic cores can change several times as much. In 19 random cases, twice as many leaps from another seed found a lower form twice, by up to 0.015 eV/Å (4%), and once missed the first search's, by 0.07 eV/Å (12%). In 58 tests of r²SCAN, PBEsol and RPBE on small cells, these settings gave forces within 0.5% of those at 600 eV with the default cores.", "doubts": ["Some of these results are doubtful; see the notes after them."], "excess_energy_eV_per_ang": {"r²SCAN": 2.354, "HSE06": 2.355, "dielectric-dependent r²SCAN hybrid": 2.434}, "agreement": "They span 0.080 eV/Å, or 3% of their mean size.", "in_r²SCAN": {"core_energy_eV_per_ang": 1.902, "elastic_energy_eV_per_ang": 0.443, "prefactor_K_eV_per_ang": 0.79, "fault_energy_mJ_per_m2": 15, "excess_volume_ang3_per_ang": 2.7, "crystal": {"lattice_ang": {"a": 4.356}, "stiffness_GPa": {"C11": 413, "C12": 134, "C44": 260}}}, "forms": {"energy_over_r²SCAN's_lowest_form_eV_per_ang": {"Si core: a bonding that a classical potential proposed, split or spread over 6 Å; C core: a bonding that a classical potential proposed, split or spread over 5 Å": {"r²SCAN": 0.0, "HSE06": 0.0, "dielectric-dependent r²SCAN hybrid": 0.0}, "Si core: 5/7 ring, with every atom fourfold; C core: another bonding, which relaxed from the start '5/7 ring, with every atom fourfold' (rings as seen along the line)": {"r²SCAN": 0.366, "HSE06": 0.373, "dielectric-dependent r²SCAN hybrid": 0.385}}, "agreement": "No method puts another form more than 0.005 eV/Å below r²SCAN's lowest.", "caution": "Some of these results are doubtful; see the notes after them.", "notes_on_the_results": {"caution": ["The forms' two cores ended from 17 to 20 Å apart along x. The elastic term makes up for that only roughly: one 60° core of Si differed by 0.06 eV/Å (18%) between 17 and 21 Å."]}}, "Kohn_Sham_levels": {"about": "In eV above the perfect crystal's valence edge, as the potential at the atoms farthest from the cores places it, and at the mesh's k-points. They include the shifts from the array's strain and its fault. Where has_gap is false, bands overlap or are partly filled. bands has up to four filled and four empty ones that reach into the gap (in a magnetic cell each is one spin's), each as its lowest and highest level, its filling, and at its end nearest mid-gap its shares within 2.3 bonds of the Si core and the C core (where an even spread gives 0.11).", "r²SCAN": {"crystal's_gap": 1.72, "highest_filled_level": 1.76, "lowest_empty_level": 1.76, "has_gap": false, "sum_of_the_moments'_sizes_muB": 1.52}, "HSE06": {"crystal's_gap": 2.23, "highest_filled_level": 1.95, "lowest_empty_level": 2.28, "has_gap": true, "sum_of_the_moments'_sizes_muB": 1.47, "bands": [[0.54, 0.82, 1.0, 0.0, 0.88], [0.6, 0.92, 1.0, 0.0, 0.89], [0.77, 1.94, 1.0, 0.9, 0.0], [0.77, 1.95, 1.0, 0.9, 0.0]]}, "dielectric-dependent r²SCAN hybrid": {"crystal's_gap": 2.6, "highest_filled_level": 1.93, "lowest_empty_level": 2.65, "has_gap": true, "sum_of_the_moments'_sizes_muB": 1.5}}, "structure_in_r²SCAN": {"about": "z is along the line, and y normal to {111}. The atoms nearest to a core are given as element, x, y and z in Å from its middle, and Löwdin charge in e (less the cell's mean). Atoms count as bonded within 1.2 times the crystal's bond, and like ones that share no unlike neighbour within 1.22 times their covalent radii's sum and 1.4 bonds (1.5 if both lack a neighbour). A core is named after the element of most of its oddly bonded atoms.", "cell_ang": [[16.49, -16.31, -1.39], [15.52, 16.31, 1.49], [0.0, 0.0, 6.16]], "Si core": {"period_ang": 6.16, "in_6.16_ang_of_line": {"rings_of_3_4_5_or_7_atoms": {"4": 2, "5": 7, "7": 6}, "atoms_without_their_four_usual_neighbours": {"Si bonded to 2 C and 2 Si": 2, "Si bonded to 3 C and 1 Si": 2, "Si bonded to 3 C and 2 Si": 2}}, "shortest_and_longest_bonds_ang": {"Si–C": [1.82, 2.11], "Si–Si": [2.36, 2.47]}, "least_and_greatest_bond_angle_deg": [77, 150], "least_and_greatest_Voronoi_volume_percent_over_the_crystal's": [-8.3, 29.2], "electron's_potential_energy_around_it_over_the_far_atoms'_eV": -0.03, "atoms": ["Si -1.29 0.20 4.59 0.52", "Si -1.29 0.19 1.50 0.52", "Si -0.40 -1.50 3.06 0.72", "Si -0.40 -1.50 6.14 0.73", "C 0.67 -1.96 1.52 -1.01", "C 0.66 -1.96 4.60 -1.01", "C -1.02 1.99 1.49 -1.02", "C -1.02 1.99 4.58 -1.02", "Si 0.79 2.33 1.86 0.72", "Si 0.79 2.34 4.22 0.72", "Si 2.31 -0.91 4.61 0.99", "Si 2.31 -0.91 1.53 0.99", "C 2.34 1.20 4.60 -0.96", "C 2.35 1.19 1.50 -0.96", "C -3.07 -0.19 4.59 -1.09", "C -3.07 -0.19 1.51 -1.09", "C -2.04 -2.50 3.06 -1.05", "C -2.04 -2.50 6.14 -1.05", "Si -1.86 2.68 6.11 1.08", "Si -1.89 2.67 3.03 1.07", "C 3.25 -1.48 6.15 -1.00", "C 3.25 -1.48 3.07 -1.01"]}, "C core": {"period_ang": 6.16, "in_6.16_ang_of_line": {"rings_of_3_4_5_or_7_atoms": {"5": 5, "7": 5}, "atoms_without_their_four_usual_neighbours": {"C bonded to 1 C and 2 Si": 2, "C bonded to 1 C and 3 Si": 4}}, "shortest_and_longest_bonds_ang": {"Si–C": [1.8, 2.04], "C–C": [1.52, 1.75]}, "least_and_greatest_bond_angle_deg": [92, 148], "least_and_greatest_Voronoi_volume_percent_over_the_crystal's": [-8.9, 20.8], "electron's_potential_energy_around_it_over_the_far_atoms'_eV": 0.02, "atoms": ["C 0.80 -0.17 0.70 -0.57", "C 0.83 -0.15 3.81 -0.58", "C 0.21 1.12 1.25 -0.70", "C 0.21 1.13 4.34 -0.70", "Si -0.84 1.54 2.85 1.01", "Si -0.84 1.54 5.92 1.01", "Si 0.52 -1.94 0.19 1.00", "Si 0.56 -1.94 3.46 1.03", "Si 2.59 0.08 0.15 1.06", "Si 2.61 0.09 3.24 1.06", "C -2.59 0.61 3.00 -0.98", "C -2.60 0.61 6.06 -0.98", "C -1.19 -2.40 5.60 -0.74", "C -1.19 -2.43 3.85 -0.74", "Si 1.75 2.32 1.48 1.06", "Si 1.75 2.33 4.56 1.06", "C 1.35 -2.67 1.79 -1.00", "Si -2.74 -1.42 3.18 0.97", "Si -2.76 -1.41 6.09 1.00", "C 1.51 -2.72 4.88 -1.05", "C 2.66 1.87 6.13 -1.09", "C 2.67 1.88 3.05 -1.09", "C 3.43 -0.54 1.69 -1.07", "C 3.45 -0.54 4.77 -1.07"]}}, "notes_on_the_results": {"doubts": ["In r²SCAN this cell has little or no gap, so its energy and structure may depend on the few k-points along the line, and a hybrid's gap or moments there can be false.", "A core is split or spread over 6 Å, so its parts lie nearer to the other dislocation than its middle does, and its energy depends on this cell more than a compact one's."]}, "run_times": ["r²SCAN relaxations of a clean dipole's atoms and cell, in the DFT code, 4 runs (308 to 312 atoms): 604 to 1,884 s each on 8 vCPUs (AMD EPYC).", "r²SCAN band edges of a clean dipole, in the DFT code, 2 runs (308 atoms): 112 to 158 s each on 16 vCPUs (AMD EPYC).", "r²SCAN band edges of a clean dipole, in the DFT code (308 atoms): 36 s on one H200.", "r²SCAN single point of a clean dipole, with a search for lower electronic states, in the DFT code (308 atoms): 439 s on 16 vCPUs (AMD EPYC).", "HSE06 single point of a clean dipole, with a search for lower electronic states, in the DFT code (308 atoms): 48 s on one H200.", "dielectric-dependent r²SCAN hybrid single point of a clean dipole, with a search for lower electronic states, in the DFT code (308 atoms): 82 s on one H200.", "r²SCAN relaxations of the stacking fault alone, in the DFT code (12 atoms): 25 s on 8 vCPUs (AMD EPYC).", "a search for other forms of the cores, with the learned potential PET-MAD, 2 runs (308 to 312 atoms): 539 to 541 s each on 16 vCPUs (AMD EPYC).", "r²SCAN single point of the perfect supercell, with a search for lower electronic states, in the DFT code (336 atoms): 122 s on 16 vCPUs (AMD EPYC).", "HSE06 single point of the perfect supercell, with a search for lower electronic states, in the DFT code (336 atoms): 19 s on one H200.", "dielectric-dependent r²SCAN hybrid single point of the perfect supercell, with a search for lower electronic states, in the DFT code (336 atoms): 31 s on one H200."]}